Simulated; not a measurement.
{"formula": "Ba2PoI2", "space_group": "P-3m1", "property": "band gap", "method": {"name": "HSE06, without phonons or spin–orbit coupling, but for the values that name the coupling", "program": "dft", "known_error": "We have no test against measurement on compounds of Po or At, and in our tests on 56 of Tl, Pb or Bi, HSE06 without spin–orbit coupling missed the measured gap by 0.5 eV on average, and was usually too wide."}, "notes": ["The change that spin–orbit coupling makes to the gap is from HSE06 made self-consistent with it.", "In our tests on 16 gaps under 4 eV, HSE06 with the coupling was 0.2 eV narrower than measured on average, and it can be 1 eV narrower in an ionic crystal.", "The remaining notes are on the crystal's structure and ground state.", "Nearly all the compounds of Po from which the hull is built are copies of like elements' compounds, so a missing competing phase is likelier than usual."], "structure": {"cell": {"a": 5.159, "c": 10.417}, "sites": [["Ba", "2d", "1/3", "2/3", 0.1953], ["Po", "1a", 0, 0, 0], ["I", "2d", "1/3", "2/3", 0.6412]], "relaxed_in": "r²SCAN+rVV10", "starting_structure": "a guess, made by putting other elements into another crystal's structure, with its cell estimated from like compounds, by learned potentials and a fit to DFT's volumes"}, "values": {"band_gap_eV": 3.15, "gap_type": "indirect", "valence_top_at": "Γ", "conduction_bottom_at": "M", "least_direct_gap_eV": 3.47, "least_direct_gap_at": "M", "band_gap_with_spin_orbit_eV": 2.48, "least_direct_gap_with_spin_orbit_eV": 2.88}, "ground_state": {"method": "r²SCAN+rVV10", "program": "dft", "energy_above_hull_meV_per_atom": 58, "band_gap_eV": 2.74, "band_gap_with_spin_orbit_eV": 2.14, "magnetic_order": "none"}, "run_times": {"this_property": ["HSE06 single point with band energies (5 atoms, 75 k-points, bands at 5 k-points): 44 s on 16 vCPUs (Intel Xeon).", "HSE06 single point (5 atoms, 36 k-points): 12 s on 16 vCPUs (Intel Xeon).", "HSE06+SOC single point (5 atoms, 36 k-points): 2.0 min on 16 vCPUs (Intel Xeon).", "Together these used 47 vCPU-minutes."]}}